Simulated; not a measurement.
{"formula": "Y6Ru5Ag", "space_group": "Immm", "property": "Bader charges", "method": {"name": "r²SCAN, with Bader's analysis of the density", "program": "our DFT code", "known_error": "In our tests on over 100 crystals, our DFT code's and VASP's mean charges of an element differed by 0.01 e in the median, and by about 0.3 e at most, in perchlorates, where our DFT code's match a calculation with all the electrons."}, "notes": ["A Bader charge is not an oxidation state: in a salt it's usually smaller, and in an alloy it also counts how the atoms share the space.", "Our own script averages the atoms' charges, and gives any maximum of the density on a bond between two like atoms of a non-metal or metalloid to those atoms.", "Electrons between the atoms, as in an electride, count as an atom's unless the density has a maximum there."], "structure": {"cell": {"a": 4.85, "b": 6.883, "c": 14.465}, "sites": [["Y", "4g", 0, 0.2386, 0], ["Y", "8l", 0, 0.256, 0.3291], ["Ru", "2b", 0, 0.5, 0.5], ["Ru", "4i", 0, 0, 0.1661], ["Ru", "4j", 0.5, 0, 0.3348], ["Ag", "2c", 0.5, 0.5, 0]], "relaxed_in": "r²SCAN", "starting_structure": "a guess, made by putting other elements into another crystal's structure, and relaxing or resizing it with learned potentials"}, "values": {"mean_charges_e": {"Y": 1.52, "Ru": -1.6, "Ag": -1.11}, "mean_basin_volumes_Å3": {"Y": 14.7, "Ru": 25.8, "Ag": 24.4}}, "ground_state": {"method": "r²SCAN", "program": "our DFT code", "energy_above_hull_meV_per_atom": 21, "magnetic_order": "none"}, "run_times": {"this_property": ["Our DFT code, r²SCAN single point with Bader charges (12 atoms, 432 k-points): 13 s on 16 vCPUs (AMD EPYC)."]}}